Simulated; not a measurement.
{"material": "C2/c Ta₂O₅(100) on C2/c SnNb₂O₆(100)", "family": "junctions of semiconductors and insulators", "design": {"substrate": "SnNb2O6", "film": "Ta2O5", "fit": 1}, "method": "One abrupt interface between two stoichiometric slabs in vacuum, at 0 K, with the film strained to the substrate. Indices are on the axes of each space group's standard setting. Each crystal was relaxed beforehand in r²SCAN+rVV10 in VASP. The learned potential PET-MAD ranked its faces and endings, and with D3 chose the arrangement, and but for magnetic metals and some other magnets set the film's thinning and inner displacements and each slab's far face, which DFT holds as they are. r²SCAN+rVV10 in our DFT code (PAW, 480 eV, dipole correction) relaxed up to 6 Å on each side of the interface, and the same atoms of each slab alone, for up to three pairs of endings. The values are those of the pair with the highest work of separation less the cost of its two cuts, which is the potential's less what the bare slabs gain in DFT. Band edges are those of the unstrained bulk crystals in HSE06, plus any spin–orbit shift from r²SCAN in VASP, lined up by the atoms' potentials in each slab's middle, and followed to the interface along any field there.", "check_against_measurements": {"summary": "The valence offsets were compared with published measurements on 103 pairs, whatever face was measured, and the conduction offsets on 40, many of them derived from measured gaps. They were 0.91 and 0.93 eV off (root mean square). Half of the valence offsets were within 0.38 eV, but 19 missed by over 1 eV, and the worst by 3.9 eV. Sorted afterwards, those with a face that is said to be made neutral by a partly filled plane, or with a warning of a field, did no better than predicting no change, and those with a gap of over 6 eV were about 1.2 eV off. The work and the dipole are unchecked. About a fifth of the library was added after this comparison: most of its magnets, ordered alloys and semimetals, every crystal of over 24 atoms, and those with Pr, Nd or a noble gas.", "properties": {"valence offset": {"bar": "missed, with a mean error in a change of 0.92 eV, against a bar of 0.35 and 1.76 for predicting no change", "least_change_taken_as_resolved": "0.95 eV"}, "conduction offset": {"bar": "missed, with a mean error in a change of 0.70 eV, against a bar of 0.35 and 1.42 for predicting no change", "least_change_taken_as_resolved": "0.95 eV"}}}, "known_limit": "Our DFT code often warns that a k-mesh, which is shifted off Γ, lacks the crystal's symmetry. For 107 bulk crystals with that warning, the HSE06 gaps were within 0.1 eV of VASP's. Its effect on the slabs is untested.", "warnings": ["This is the B form of Ta₂O₅, which is made under pressure, and not the form of usual films.", "Nothing tests how far the two crystals would react in time, or whether this interface could be grown. Other faces, endings or oxygen contents can give very different values."], "caution": "Some of these results are doubtful; see the notes after them.", "substrate": {"formula": "SnNb2O6", "space_group": "C2/c", "lattice_lengths_A": [17.081, 4.876, 5.55], "face": "(100)", "cells_in_the_ending": 1, "outer_planes_before_relaxing": "Sn, O₂ at 1.2 Å, O₂ at 2.4 Å, Nb₂ at 2.9 Å (the cut goes through a plane of Sn₂, and leaves it partly filled, with Sn)", "on_the_relaxed_bare_face": "each element's outermost atom lies at a depth of 0.0 Å for Sn, 0.8 Å for O and 2.4 Å for Nb", "hse06_gap_eV": 2.48, "r2scan_rvv10_gap_without_spin_orbit_coupling_eV": 1.91, "spin_orbit_coupling_included": true, "bare_ionisation_energy_eV": 5.57, "bare_electron_affinity_eV": 3.09}, "film": {"formula": "Ta2O5", "space_group": "C2/c", "lattice_lengths_A": [12.798, 4.838, 5.511], "face": "(100)", "cells_in_the_ending": 1, "outer_planes_before_relaxing": "O₂, Ta₂ at 0.8 Å, O₂ at 1.2 Å, O₂ at 2.5 Å", "on_the_relaxed_bare_face": "each element's outermost atom lies at a depth of 0.0 Å for O and 0.8 Å for Ta", "note": "The lattice lengths are the unstrained crystal's, and the bare levels the strained film's.", "hse06_gap_eV": 4.69, "r2scan_rvv10_gap_without_spin_orbit_coupling_eV": 3.68, "spin_orbit_coupling_included": true, "bare_ionisation_energy_eV": 8.84, "bare_electron_affinity_eV": 4.15}, "fit": "1 cell of Ta₂O₅(100) on 1 of SnNb₂O₆(100), with [010] along [010], in 27.1 Å² and 96 atoms; the film is strained by +0.8% and +0.7% in the plane and −0.7% along its normal", "values": {"valence_offset_eV": -2.83, "conduction_offset_eV": -0.63, "work_of_separation_J_per_m2": 0.5, "shortest_distance_across_A": 2.55, "interface_dipole_eV": 0.44, "alignment": "staggered (type II), with the lower conduction edge in Ta₂O₅ and the higher valence edge in SnNb₂O₆"}, "standard_errors": {}, "definitions": {"valence_offset_eV": "The film's valence edge less the substrate's.", "conduction_offset_eV": "The film's conduction edge less the substrate's.", "work_of_separation_J_per_m2": "The energy to part the interface into two relaxed slabs, with the film still strained.", "shortest_distance_across_A": "The shortest distance between an atom of the substrate and one of the film.", "interface_dipole_eV": "How far joining raises the film's levels against the substrate's, from where a common vacuum level puts them."}, "search": ["the learned potential PET-MAD, with D3's dispersion, relaxed 32 placings, and has a work of separation of 0.48 J/m² for this one", "SnNb₂O₆ ends, before relaxing and in one cell of its face, in Sn, O₂ at 1.2 Å, O₂ at 2.4 Å, Nb₂ at 2.9 Å (the cut goes through a plane of Sn₂, and leaves it partly filled, with Sn)", "Ta₂O₅ ends, before relaxing and in one cell of its face, in O₂, Ta₂ at 0.8 Å, O₂ at 1.2 Å, O₂ at 2.5 Å"], "other_endings": [], "bonding": "shortest distance across 2.55 Å (O–Sn, the film's atom first); contacts within 1.17 times their covalent radii and 0.7 Å of both atoms' shortest: Ta–Sn 3.7 per nm² at 3.08 Å", "structure": {"cell_A": [[4.876, 0.0, 0.0], [0.0, 5.55, 0.0], [0.0, 0.0, 57.6]], "symbols": "Sn O O O O Nb Nb O O O O Nb Nb O O O O Sn Sn O O O O Nb Nb O O O O Nb Nb O O O O Sn Sn O O O O Nb Nb O O O O Nb Nb O O O O Sn O O Ta Ta O O O O O O Ta Ta O O O O Ta Ta O O O O O O Ta Ta O O O O Ta Ta O O O O O O Ta Ta O O", "substrate_atoms": 54, "positions_from_the_learned_potential_A": [[1.0, 0.71, 6.74], [1.97, 4.57, 7.52], [2.61, 1.7, 7.64], [0.11, 2.81, 8.68], [4.8, 0.15, 8.59], [1.27, 4.15, 9.15], [3.53, 1.46, 9.19], [2.19, 0.39, 10.08], [2.71, 3.18, 10.05], [0.25, 4.39, 11.05], [4.6, 1.6, 11.11], [1.17, 0.62, 11.95], [3.71, 3.4, 11.95], [2.24, 2.05, 12.41], [2.64, 4.83, 12.41], [0.39, 0.19, 13.61], [4.49, 2.97, 13.61], [3.74, 1.09, 14.85], [1.14, 3.86, 14.85], [4.49, 4.76, 16.08], [0.39, 1.98, 16.08], [2.64, 2.9, 17.28], [2.24, 0.12, 17.28], [3.71, 4.33, 17.74], [1.17, 1.55, 17.74], [4.57, 0.59, 18.59], [0.31, 3.37, 18.59], [2.75, 4.51, 19.64], [2.13, 1.73, 19.64], [3.61, 0.77, 20.49], [1.27, 3.55, 20.49], [4.67, 2.2, 20.95], [0.2, 4.98, 20.95], [2.83, 0.34, 22.15], [2.05, 3.12, 22.15], [1.3, 1.24, 23.39], [3.58, 4.01, 23.39], [2.05, 4.91, 24.62], [2.83, 2.13, 24.62], [0.2, 3.05, 25.82], [4.67, 0.27, 25.82], [1.27, 4.46, 26.3], [3.59, 1.68, 26.29], [2.15, 0.74, 27.15], [2.75, 3.51, 27.1], [0.3, 4.68, 28.17], [4.56, 1.87, 28.2], [1.17, 0.93, 29.1], [3.73, 3.66, 29.03], [2.23, 2.37, 29.5], [2.61, 5.06, 29.51], [0.6, 0.49, 30.8], [4.58, 3.38, 30.63], [1.27, 4.23, 31.58], [4.43, 4.74, 50.86], [4.24, 1.97, 50.86], [0.55, 3.28, 50.07], [3.24, 0.5, 50.07], [1.8, 1.79, 50.08], [1.99, 4.57, 50.08], [3.82, 0.57, 48.27], [4.86, 3.34, 48.27], [2.17, 2.45, 46.93], [1.63, 5.22, 46.93], [3.13, 0.94, 46.54], [0.67, 3.71, 46.53], [4.0, 4.66, 45.73], [4.68, 1.89, 45.73], [2.24, 0.79, 44.64], [1.56, 3.57, 44.64], [3.1, 4.51, 43.83], [0.7, 1.74, 43.83], [4.09, 3.02, 43.44], [4.59, 0.25, 43.44], [1.43, 2.14, 42.1], [2.38, 4.91, 42.1], [4.59, 4.03, 40.77], [4.09, 1.26, 40.77], [0.7, 2.54, 40.38], [3.1, 5.32, 40.38], [1.56, 0.71, 39.57], [2.25, 3.48, 39.57], [4.68, 2.39, 38.46], [3.99, 5.17, 38.46], [0.68, 0.56, 37.7], [3.12, 3.34, 37.67], [1.63, 4.6, 37.27], [2.16, 1.83, 37.27], [3.81, 3.73, 35.92], [4.82, 0.93, 35.95], [2.11, 5.41, 34.22], [1.76, 2.57, 34.29], [3.22, 3.82, 34.14], [0.56, 1.06, 34.2], [4.21, 2.29, 33.41], [4.6, 5.01, 33.34]], "relaxed_positions_A": [[1.0, 0.71, 6.74], [1.97, 4.57, 7.52], [2.61, 1.7, 7.64], [0.11, 2.81, 8.68], [4.8, 0.15, 8.59], [1.27, 4.15, 9.15], [3.53, 1.46, 9.19], [2.19, 0.39, 10.08], [2.71, 3.18, 10.05], [0.25, 4.39, 11.05], [4.6, 1.6, 11.11], [1.17, 0.62, 11.95], [3.71, 3.4, 11.95], [2.24, 2.05, 12.41], [2.64, 4.83, 12.41], [0.39, 0.19, 13.61], [4.49, 2.97, 13.61], [3.74, 1.09, 14.85], [1.14, 3.86, 14.85], [4.49, 4.76, 16.08], [0.39, 1.98, 16.08], [2.64, 2.9, 17.28], [2.24, 0.12, 17.28], [3.71, 4.33, 17.74], [1.17, 1.55, 17.74], [4.57, 0.59, 18.59], [0.31, 3.37, 18.59], [2.75, 4.51, 19.64], [2.13, 1.73, 19.64], [3.61, 0.77, 20.49], [1.27, 3.55, 20.49], [4.67, 2.2, 20.95], [0.2, 4.98, 20.95], [2.83, 0.34, 22.15], [2.05, 3.12, 22.15], [1.3, 1.24, 23.39], [3.58, 4.01, 23.39], [2.05, 4.91, 24.62], [2.83, 2.13, 24.62], [0.2, 3.05, 25.82], [4.67, 0.27, 25.82], [1.27, 4.48, 26.28], [3.6, 1.69, 26.28], [2.17, 0.72, 27.18], [2.74, 3.5, 27.11], [0.28, 4.69, 28.16], [4.58, 1.88, 28.19], [1.18, 0.94, 29.09], [3.75, 3.65, 29.0], [2.27, 2.34, 29.52], [2.56, 5.0, 29.57], [0.58, 0.49, 30.78], [4.65, 3.34, 30.57], [1.35, 4.23, 31.47], [4.32, 4.74, 50.71], [4.13, 1.97, 50.71], [0.44, 3.28, 49.92], [3.13, 0.5, 49.92], [1.69, 1.79, 49.93], [1.88, 4.56, 49.93], [3.71, 0.57, 48.12], [4.75, 3.34, 48.12], [2.06, 2.44, 46.78], [1.52, 5.22, 46.78], [3.02, 0.93, 46.39], [0.56, 3.71, 46.38], [3.89, 4.66, 45.58], [4.57, 1.89, 45.58], [2.13, 0.79, 44.49], [1.45, 3.57, 44.49], [2.99, 4.51, 43.68], [0.59, 1.74, 43.68], [3.98, 3.02, 43.29], [4.48, 0.25, 43.29], [1.32, 2.14, 41.95], [2.27, 4.91, 41.95], [4.48, 4.03, 40.62], [3.97, 1.26, 40.62], [0.59, 2.54, 40.23], [2.99, 5.32, 40.23], [1.45, 0.71, 39.42], [2.13, 3.48, 39.42], [4.57, 2.4, 38.32], [3.88, 5.17, 38.32], [0.57, 0.58, 37.53], [3.02, 3.36, 37.5], [1.52, 4.62, 37.13], [2.05, 1.85, 37.12], [3.7, 3.71, 35.77], [4.7, 0.92, 35.8], [2.01, 5.41, 34.1], [1.65, 2.55, 34.16], [3.11, 3.82, 33.95], [0.44, 1.05, 34.04], [4.08, 2.25, 33.26], [4.52, 4.97, 33.21]], "largest_force_eV_per_A": 0.04}, "notes_on_the_results": {"warnings": ["SnNb₂O₆'s bare levels, and so the dipole, are those of its partly filled plane, and may be far from a real surface's. So may the line-up, where the crystals hardly bond."]}, "run_times": ["structure search with the learned potential PET-MAD and D3 (96 atoms): 185 s on 16 vCPUs (Intel Xeon).", "r²SCAN+rVV10 potentials and edges of a bulk crystal in our DFT code, 2 runs (14 to 18 atoms): 9 to 25 s each on 16 vCPUs (Intel Xeon).", "HSE06 band edges of a bulk crystal in our DFT code (18 atoms): 12 s on 60 vCPUs (AMD EPYC).", "HSE06 band edges of a bulk crystal in our DFT code (14 atoms): 10 s on 16 vCPUs (AMD EPYC).", "r²SCAN+rVV10 relaxation of a slab in our DFT code, 3 runs (42 to 96 atoms): 43 to 694 s each on 16 vCPUs (AMD EPYC).", "r²SCAN+rVV10 single point of a slab in our DFT code, 3 runs (42 to 96 atoms): 25 to 128 s each on 16 vCPUs (Intel Xeon)."]}